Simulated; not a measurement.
{"formula": "RbEu(NH2)3", "space_group": "C2/c", "property": "magnetic ground state among collinear orders", "method": {"name": "r²SCAN", "program": "dft", "known_error": "On compounds whose moments are Eu's in our tests, it told rightly whether a magnet has a net moment or is an antiferromagnet in 40 of 65, gave a net moment to 25 of the 51 antiferromagnets, and gave moments to all 6 that have no magnetic order. Its competing phases and elements may have used any of our builds. Put on one zero, their energies agreed within 0.13 meV per atom in nine of ten, but about one magnetic run in fifty ended in another state."}, "notes": ["The moments are spins alone, and a site's is that within a sphere whose radius is about 0.4 of its atom's shortest bond.", "The polarisation is averaged over about 0.1 eV.", "r²SCAN can make the volume of a compound of divalent Eu 5% too small.", "r²SCAN can choose the wrong magnetic order in a metal."], "caution": "Some of these results are doubtful; see the notes after them.", "values": {"magnetic_order": "ferromagnetic", "kind_of_order_is_decided_in_this_method": false, "net_moment_μB_per_formula_unit": 6.9, "magnetisation_T": 0.57, "site_moments_μB": {"Eu": 6.69}, "spin_polarisation_at_fermi_level_percent": 82, "list_of_orders": [{"order": "parallel spins", "energy_meV_per_magnetic_atom": 0}, {"order": "spins opposed in none of the Eu–Eu pairs at 3.52 Å, none at 6.69 Å and all at 7.01 Å", "energy_meV_per_magnetic_atom": 0.0}, {"order": "spins opposed in none of the Eu–Eu pairs at 3.52 Å, all at 6.69 Å and half at 7.01 Å", "energy_meV_per_magnetic_atom": 0.3}, {"order": "spins opposed in half of the Eu–Eu pairs at 3.52 Å, half at 6.69 Å and none at 7.01 Å", "energy_meV_per_magnetic_atom": 13.6}, {"order": "spins opposed in all of the Eu–Eu pairs at 3.52 Å, all at 6.69 Å and all at 7.01 Å", "energy_meV_per_magnetic_atom": 20}]}, "structure": {"cell": {"a": 7.099, "b": 12.087, "c": 7.033, "beta": 111.12}, "sites": [["Rb", "4e", 0, 0.2908, 0.25], ["Eu", "4a", 0, 0, 0], ["N", "4e", 0, 0.8399, 0.25], ["N", "8f", 0.2554, 0.0796, 0.3492], ["H", "8f", 0.1093, 0.2134, 0.8367], ["H", "8f", 0.1429, 0.4843, 0.6085], ["H", "8f", 0.16, 0.3601, 0.6833]], "relaxed_in": "r²SCAN", "starting_structure": "a guess, made by putting other elements into another crystal's structure, and relaxing or resizing it with learned potentials"}, "ground_state": {"method": "r²SCAN", "program": "dft", "energy_above_hull_meV_per_atom": 0}, "notes_on_the_results": {"notes": ["By their coarse meshes of k-points, the list's energies can be several meV off.", "The magnetic order is undecided, since the lowest states are too close to rank with confidence. One of them has opposed spins and no net moment, and the values are for another.", "No state is clearly lower than this one, of those found from nine collinear starts. The list's distances and energies, per Eu, are from rougher runs with fewer k-points, on the structure relaxed from parallel spins. With the full k-points, and relaxed only where that promised a gain, the best other state lies 0.1 meV per Eu lower. That is so slight that parallel spins are shown by convention. The list leaves out further states, from +14.1 up.", "r²SCAN puts europium's filled 4f states too high, which often closes a gap, and then makes its magnetic order and spin polarisation unreliable. In that functional the crystal's electrons nearly fill whole bands, so the real one may well be a semiconductor."]}}